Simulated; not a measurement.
{"reaction": "Si(CH3)3(OCH3) + Si(OH)3(Si(OH)3) → Si(CH3)3(Si(OH)3) + Si(OH)3(OCH3)", "site": "Si(OH)3(Si(OH)3) stands for an oxygen vacancy, which is an Si–Si bond. The surface is silica.", "what": "Exchange. It breaks Si–O and Si–Si, and makes Si–Si and Si–O.", "about": "In area-selective deposition, unwanted growth often starts at a few sites or flaws of the surface that should stay bare. This is one first reaction at such a site, of a precursor, a fragment of one, an inhibitor, a co-reactant or a by-product. The second reactant is a small molecule that stands for one site of a surface, and its other groups only cap the bonds that would go on into the solid. It's free in the gas, so it lacks the solid's stiffness, crowding and neighbouring sites, and a cap that bends round and binds can set a value or a trend. Each molecule is taken as a monomer, though some dimerise, as many of Al's do. The entropies and rates are those of two free molecules, so they don't give a chance of sticking to a surface. The reaction was listed by rule, so the same pair may react faster in another way, and its molecules may never have been made. A complex may be held by a cap, and needn't be the lowest. Formulas show which atoms were joined at the start, and no multiple bonds.", "method": {"program": "PySCF 2.15.1, in Gaussian basis sets with density fitting. Elements beyond Kr have scalar-relativistic core potentials, and lighter ones no relativity.", "search": "The learned potential OrbMol-v2 searched each molecule's shapes, conformers and spins. It sought the path from random guesses with the bonds half made, and by drawing the free molecules together, and followed each saddle down on both sides. Isomers of one complex are taken to interconvert freely.", "structures": "The lowest few forms of each molecule and the lowest path's saddles were relaxed in ωB97X-D3(BJ), in def2-TZVP with def2-SVP on C and H. So were that path's intermediates, and the reactants' complex and the deepest one where the potential binds them by over 34 kJ/mol, in one whole spin. That functional also gave the harmonic vibrations (by finite differences), the dipoles, the Mayer bond orders and the Hirshfeld charges, whose free atoms are spherical, spin-restricted Hartree–Fock ones.", "energies": "Single points on those structures in def2-TZVPD, with no counterpoise correction. ωB97M-V is the main method, and each molecule has the spin that is lowest in it. Open shells are unrestricted, and so is a singlet saddle, pair's complex or molecule with a partly filled d shell, where ωB97X-D3(BJ) finds that lower. Those states were tested for stability only in that functional, from which the others start. The d⁰ molecules of Cr, Ru and Os were tested too, unless a doubt says otherwise, but are taken as open shells only where all four functionals prefer that by 8 kJ/mol or more, since exact exchange favours it. Other singlet molecules are restricted and untested. r²SCAN has no exact exchange, and usually puts barriers too low. Spin–orbit coupling is left out, but for the levels of free O, OH and halogen atoms, which are from separate first-order PBE0 runs in our DFT code.", "CCSD(T)": "On restricted Hartree–Fock orbitals with a frozen core, in def2-TZVPP, plus MP2's change on going to def2-QZVPP. It isn't extrapolated to a complete basis. Transition metals' outer s and p shells, and the d shells of Ga to Br and In to I, are correlated in these valence bases with no counterpoise correction, which overbinds their saddles and complexes (by up to 26 kJ/mol, or 39%, in a few tests in MP2).", "thermal_terms": "Ideal gases at 1 bar, of rigid rotors with unscaled harmonic vibrations, each in one conformer. The entropy of modes under about 100 cm⁻¹ is damped by Grimme's formula. All the methods share these terms.", "rates": "Transition-state theory from the free reactants over each saddle, with Eckart's tunnelling. That is in series with their meeting, as hard spheres 5 Å across, and with the products' parting, by detailed balance with such a meeting (or for a single product, with its falling apart at kT/h). They're forward rates, in the limit of high pressure, with any complex in a steady state. An error of 10 kJ/mol changes one eightfold at 300 °C. The shared entropies' error can be tenfold too, and isn't in the spread."}, "known_errors": ["Against measurements on small molecules, ωB97M-V missed three of our five marks. Its reaction enthalpies are off by 7 kJ/mol on average (8%) in 27 cases with no transition metal, which passed, and by 20 (24%) in 14 with one, which missed. Its 16 rates of abstraction are off threefold on average, which passed. Its 12 other rates are off twentyfold, and their changes between like cases by 106%, which missed. The worst are its only two of transition metals: Ti(NMe2)4 with NH3 is ten million times too slow, for no known reason, and Fe(CO)4 with H2, which changes spin, 20,000 times too fast. Its 20 activation energies are off by 7 kJ/mol (42%), which missed. In that order CCSD(T), which lacks that Ti case, is off by 6%, 16%, elevenfold, eightfold and 21%. Four more cases have no calculated rate. Nearly all the rates are of silanes and germanes, and none is of Mo, W, Ru, Rh or Ir, nor of an exchange between centres, a silylation, an addition to an oxo or a transfer of O.", "In 47 random cases with a rate, most of them small, a separate search from other random starts gave one over ten times higher in 1 (2%), by 300,000 times, and over ten times lower in 2.", "DFT refines only the potential's lowest saddle for a stage, unless that fails. ", "No site's model was checked against a measurement on a surface. So a small difference between two sites may be chance."], "molecules": {"Si(CH3)3(OCH3)": {"spin": "singlet", "reacting_bonds": ["Si–O 1.66 Å, order 1.12"], "charges_e": ["Si +0.43"], "dipole_D": 1.14, "symmetry_number": 1}, "Si(OH)3(Si(OH)3)": {"spin": "singlet", "reacting_bonds": ["Si–Si 2.32 Å, order 0.88"], "charges_e": ["Si +0.42"], "dipole_D": 0.12, "symmetry_number": 2}, "Si(CH3)3(Si(OH)3)": {"spin": "singlet", "reacting_bonds": ["Si–Si 2.32 Å, order 0.89"], "charges_e": ["Si +0.29"], "dipole_D": 1.28, "symmetry_number": 1}, "Si(OH)3(OCH3)": {"spin": "singlet", "reacting_bonds": ["Si–O 1.63 Å, order 1.20"], "charges_e": ["Si +0.56"], "dipole_D": 0.38, "symmetry_number": 1}}, "reaction_enthalpy_at_298_K_kJ_mol": {"ωB97M-V": -14.1, "PW6B95-D3(BJ)": -15.1, "PBE0-D3(BJ)": -16.4, "r²SCAN-D4": -15.0, "CCSD(T)": -17.2, "range": "3.1 kJ/mol, 20% of their mean size", "signs": "agree"}, "of_which_zero_point_kJ_mol": 0.0, "reaction_entropy_at_298_K_J_mol_K": 18.1, "ωB97M-V_reaction_free_energy_at_1_bar_kJ_mol": {"100 °C": -20.6, "200 °C": -22.2, "300 °C": -23.7, "400 °C": -25.2}, "paths": [{"whole_spin": "singlet", "tries": 272, "path": "The lowest found. A lower one may exist.", "stages": [{"saddle_between": "the reactants' complex and the products' complex, by descents in DFT", "imaginary_mode_cm-1": "98i", "enthalpy_over_the_free_reactants_at_298_K_kJ_mol": {"ωB97M-V": 121.7, "PW6B95-D3(BJ)": 124.7, "PBE0-D3(BJ)": 131.3, "r²SCAN-D4": 132.8, "range": "11.1 kJ/mol, 9% of their mean size", "signs": "agree"}, "of_which_zero_point_kJ_mol": 13.2, "entropy_at_298_K_J_mol_K": -231.0, "parting": ["Si–O 1.79 Å, order 0.69", "Si–Si 3.01 Å, order 0.35"], "forming": ["Si–Si 3.18 Å, order 0.28", "Si–O 1.76 Å, order 0.73"], "charge_on_the_first_reactants_atoms_e": 0.28, "structure_Å": "C 0.00 0.00 0.00; H 0.60 0.47 -0.79; H 0.15 0.50 0.96; H 0.25 -1.06 0.08; O -1.40 0.10 -0.39; Si -1.88 1.48 -1.42; C -1.06 1.34 -3.08; H -0.38 0.47 -3.11; H -0.47 2.25 -3.29; H -1.81 1.20 -3.88; C -0.96 2.82 -0.47; H -1.22 3.79 -0.94; H 0.14 2.74 -0.49; H -1.28 2.88 0.58; C -3.67 1.98 -1.27; H -3.73 3.07 -1.10; H -4.15 1.47 -0.42; H -4.24 1.73 -2.18; O -3.13 -2.57 -3.16; H -2.64 -2.66 -3.98; Si -3.48 -0.93 -2.72; O -3.67 -0.16 -4.21; H -4.44 -0.42 -4.73; O -5.07 -1.18 -2.13; H -5.52 -1.96 -2.47; Si -2.41 -1.26 0.08; O -1.92 -2.63 -0.66; H -2.24 -2.80 -1.57; O -1.77 -1.35 1.59; H -2.25 -1.91 2.20; O -3.98 -0.95 0.35; H -4.58 -1.03 -0.43"}], "lowest_complexes_found": [{"what": "the products' complex", "enthalpy_over_the_free_reactants_at_298_K_kJ_mol": {"ωB97M-V": -65.6, "PW6B95-D3(BJ)": -63.6, "PBE0-D3(BJ)": -70.9, "r²SCAN-D4": -69.4, "range": "7.3 kJ/mol, 11% of their mean size", "signs": "agree"}, "entropy_at_298_K_J_mol_K": -183.4, "parting": ["Si–O 4.42 Å, order 0.00", "Si–Si 4.35 Å, order 0.00"], "forming": ["Si–Si 2.33 Å, order 0.89", "Si–O 1.65 Å, order 1.05"], "charge_on_the_first_reactants_atoms_e": -0.03}, {"what": "the reactants' complex", "enthalpy_over_the_free_reactants_at_298_K_kJ_mol": {"ωB97M-V": -38.9, "PW6B95-D3(BJ)": -36.6, "PBE0-D3(BJ)": -41.2, "r²SCAN-D4": -41.3, "range": "4.7 kJ/mol, 12% of their mean size", "signs": "agree"}, "entropy_at_298_K_J_mol_K": -184.6, "parting": ["Si–O 1.69 Å, order 0.90", "Si–Si 2.33 Å, order 0.89"], "forming": ["Si–Si 4.39 Å, order 0.00", "Si–O 3.79 Å, order 0.00"], "charge_on_the_first_reactants_atoms_e": 0.15}]}], "rates": {"°C": [100, 200, 300, 400], "log10_rate_constant_cm3_per_molecule_and_s": {"ωB97M-V": [-35.5, -31.7, -29.3, -27.5], "PW6B95-D3(BJ)": [-35.9, -32.1, -29.5, -27.7], "PBE0-D3(BJ)": [-36.9, -32.8, -30.1, -28.2], "r²SCAN-D4": [-37.1, -33.0, -30.3, -28.4], "range": [1.6, 1.3, 1.0, 0.9]}, "ωB97M-V_log10_chance_per_collision": [-26.0, -22.2, -19.8, -18.1], "ωB97M-V_limited_at_300_°C_by": "a saddle", "ωB97M-V_tunnelling_factor_at_the_highest_saddle": [1.0, 1.0, 1.0, 1.0]}, "run_times": ["search over shapes, conformers and spins, with the learned potential OrbMol-v2, 4 runs (12 to 20 atoms): 32 to 62 s each on 4 vCPUs (AMD EPYC).", "ωB97X-D3(BJ) relaxations and vibrations, and single points in four functionals, in PySCF, 4 runs (12 to 20 atoms): 394 to 1,264 s each on 8 vCPUs (AMD EPYC, Intel Xeon).", "search for a reaction's path, with the learned potential OrbMol-v2, 2 runs (32 atoms): 1,394 to 2,470 s each on 16 vCPUs (AMD EPYC, Intel Xeon).", "ωB97X-D3(BJ) saddle search and vibrations, and single points in four functionals, in PySCF (32 atoms): 8,384 s on 32 vCPUs (Intel Xeon).", "ωB97X-D3(BJ) relaxation of a complex, its vibrations, and single points in four functionals, in PySCF, 2 runs (32 atoms): 3,373 to 3,993 s each on 32 vCPUs (AMD EPYC, Intel Xeon).", "CCSD(T) in a triple-zeta basis, and MP2 in that and a quadruple-zeta one, in PySCF, 3 runs (12 to 18 atoms): 680 to 2,697 s each on 16 vCPUs (AMD EPYC).", "CCSD(T) in a triple-zeta basis, and MP2 in that and a quadruple-zeta one, in PySCF (20 atoms): 3,323 s on 32 vCPUs (AMD EPYC)."]}